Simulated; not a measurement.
{"material": "Immm CsO(010) on Fm-3m PbSe(111)", "family": "junctions of semiconductors and insulators", "design": {"substrate": "PbSe", "film": "CsO", "fit": 1}, "method": "One abrupt interface between two stoichiometric slabs in vacuum, at 0 K, with the film strained to the substrate. Indices are on the axes of each space group's standard setting. Each crystal was relaxed beforehand in r²SCAN+rVV10 in VASP. The learned potential PET-MAD ranked its faces and endings, and with D3 chose the arrangement, and but for magnetic metals and some other magnets set the film's thinning and inner displacements and each slab's far face, which DFT holds as they are. r²SCAN+rVV10 in our DFT code (PAW, 480 eV, dipole correction) relaxed up to 6 Å on each side of the interface, and the same atoms of each slab alone, for up to three pairs of endings. The values are those of the pair with the highest work of separation less the cost of its two cuts, which is the potential's less what the bare slabs gain in DFT. Band edges are those of the unstrained bulk crystals in HSE06, plus any spin–orbit shift, lined up by the atoms' potentials in each slab's middle, and followed to the interface along any field there. The spin–orbit shifts of PbSe are HSE06's own, on that build. They're how far the whole zone's edges move, against the mean potential, when the coupling is turned on. The spin–orbit shifts of CsO are from r²SCAN in VASP.", "check_against_measurements": {"summary": "The valence offsets were compared with published measurements on 103 pairs, whatever face was measured, and the conduction offsets on 40, many of them derived from measured gaps. They were 0.91 and 0.93 eV off (root mean square). Half of the valence offsets were within 0.38 eV, but 19 missed by over 1 eV, and the worst by 3.9 eV. Sorted afterwards, those with a face that is said to be made neutral by a partly filled plane, or with a warning of a field, did no better than predicting no change, and those with a gap of over 6 eV were about 1.2 eV off. The work and the dipole are unchecked. About a fifth of the library was added after this comparison: most of its magnets, ordered alloys and semimetals, every crystal of over 24 atoms, and those with Pr, Nd or a noble gas.", "properties": {"valence offset": {"bar": "missed, with a mean error in a change of 0.92 eV, against a bar of 0.35 and 1.76 for predicting no change", "least_change_taken_as_resolved": "0.95 eV"}, "conduction offset": {"bar": "missed, with a mean error in a change of 0.70 eV, against a bar of 0.35 and 1.42 for predicting no change", "least_change_taken_as_resolved": "0.95 eV"}}}, "known_limit": "Our DFT code often warns that a k-mesh, which is shifted off Γ, lacks the crystal's symmetry. For 107 bulk crystals with that warning, the HSE06 gaps were within 0.1 eV of VASP's. Its effect on the slabs is untested.", "warnings": ["Nothing tests how far the two crystals would react in time, or whether this interface could be grown. Other faces, endings or oxygen contents can give very different values."], "caution": "Some of these results are doubtful; see the notes after them.", "substrate": {"formula": "PbSe", "space_group": "Fm-3m", "lattice_lengths_A": [6.145, 6.145, 6.145], "face": "(111)", "cells_in_the_ending": 2, "outer_planes_before_relaxing": "Pb, Se₂ at 1.8 Å", "on_the_relaxed_bare_face": "each element's outermost atom lies at a depth of 0.0 Å for Pb and 1.3 Å for Se", "hse06_gap_eV": 0.15, "r2scan_rvv10_gap_without_spin_orbit_coupling_eV": 0.57, "spin_orbit_coupling_included": true, "bare_ionisation_energy_eV": 4.07, "bare_electron_affinity_eV": 3.92}, "film": {"formula": "CsO", "space_group": "Immm", "lattice_lengths_A": [4.281, 6.384, 7.485], "face": "(010)", "cells_in_the_ending": 1, "outer_planes_before_relaxing": "O, Cs₂ at 0.8 Å, O at 1.5 Å", "on_the_relaxed_bare_face": "each element's outermost atom lies at a depth of 0.0 Å for O and 0.6 Å for Cs", "note": "The lattice lengths are the unstrained crystal's, and the bare levels the strained film's.", "hse06_gap_eV": 3.23, "r2scan_rvv10_gap_without_spin_orbit_coupling_eV": 2.08, "spin_orbit_coupling_included": true, "bare_ionisation_energy_eV": 3.23, "bare_electron_affinity_eV": 0.01}, "fit": "1 cell of CsO(010) on 2 of PbSe(111), with [100] along [1-10], in 32.7 Å² and 52 atoms; the film is strained by +1.5% and +0.5% in the plane and −0.7% along its normal", "values": {"valence_offset_eV": 0.09, "conduction_offset_eV": 3.16, "work_of_separation_J_per_m2": 0.49, "shortest_distance_across_A": 2.44, "interface_dipole_eV": -0.75, "alignment": "between types I and II, as the two valence edges are nearly level"}, "standard_errors": {"valence_offset_eV": 0.2, "conduction_offset_eV": 0.2, "interface_dipole_eV": 0.2}, "definitions": {"valence_offset_eV": "The film's valence edge less the substrate's.", "conduction_offset_eV": "The film's conduction edge less the substrate's.", "work_of_separation_J_per_m2": "The energy to part the interface into two relaxed slabs, with the film still strained.", "shortest_distance_across_A": "The shortest distance between an atom of the substrate and one of the film.", "interface_dipole_eV": "How far joining raises the film's levels against the substrate's, from where a common vacuum level puts them.", "standard_errors": "Rough allowances for tied endings, a field in a slab, charge in r²SCAN's bands or a semimetal's gap on the k-mesh. They aren't statistical, and leave out the method's own error."}, "search": ["the learned potential PET-MAD, with D3's dispersion, relaxed 32 placings, and has a work of separation of 0.46 J/m² for this one", "PbSe(111) is made neutral by a partly filled outer plane, and ends, before relaxing and in 2 cells of its face, in Pb, Se₂ at 1.8 Å", "CsO ends, before relaxing and in one cell of its face, in O, Cs₂ at 0.8 Å, O at 1.5 Å"], "other_endings": [], "bonding": "shortest distance across 2.44 Å (O–Pb, the film's atom first); contacts within 1.17 times their covalent radii and 0.7 Å of both atoms' shortest: O–Pb 3.1 per nm² at 2.44 Å, Cs–Se 9.2 per nm² at 3.85–4.05 Å", "structure": {"cell_A": [[-2.173, 3.763, 0.0], [-6.518, -3.763, 0.0], [0.0, 0.0, 57.6]], "symbols": "Pb Se Se Pb Pb Se Se Pb Pb Se Se Pb Pb Se Se Pb Pb Se Se Pb Pb Se Se Pb Pb Se Se Pb O Cs Cs O O Cs Cs O O Cs Cs O O Cs Cs O O Cs Cs O O Cs Cs O", "substrate_atoms": 28, "positions_from_the_learned_potential_A": [[-4.45, 2.45, 6.99], [-4.28, -2.46, 8.49], [-2.26, 1.2, 8.37], [-2.18, 3.75, 10.31], [-4.4, -0.03, 10.17], [-2.12, -1.22, 12.06], [-6.57, -1.28, 12.0], [-4.35, -2.51, 13.81], [-2.17, 1.25, 13.81], [-0.0, -0.0, 15.58], [-4.35, -0.0, 15.58], [-2.17, -1.25, 17.35], [-6.52, -1.25, 17.35], [-4.35, -2.51, 19.13], [-2.17, 1.25, 19.13], [-0.0, -0.0, 20.9], [-4.35, -0.0, 20.9], [-2.17, -1.25, 22.67], [-6.52, -1.25, 22.67], [-4.35, -2.51, 24.45], [-2.17, 1.25, 24.45], [-8.67, 0.01, 26.27], [-4.38, -0.02, 26.24], [-2.13, -1.23, 28.06], [-6.47, -1.24, 27.96], [-6.52, 1.25, 29.87], [-2.19, 1.25, 29.79], [-4.19, 0.08, 31.24], [-4.82, -2.76, 50.61], [-4.36, 0.01, 50.06], [-7.45, -1.77, 50.08], [-4.84, -2.77, 49.1], [-2.66, 1.0, 47.6], [-6.49, -3.72, 46.82], [-3.16, -1.8, 46.82], [-2.65, 1.0, 46.09], [-4.82, -2.76, 44.43], [-4.31, 0.06, 43.67], [-7.5, -1.82, 43.68], [-4.83, -2.76, 42.92], [-2.65, 1.01, 41.26], [-6.49, -3.7, 40.51], [-3.16, -1.82, 40.51], [-2.65, 1.0, 39.75], [-7.0, 0.97, 38.13], [-4.27, 0.05, 37.46], [-7.46, -1.79, 36.99], [-4.66, -2.69, 36.64], [-2.55, 1.04, 34.66], [-0.25, -0.13, 32.8], [-5.41, 1.89, 34.37], [-3.01, 0.78, 33.25]], "relaxed_positions_A": [[-4.45, 2.45, 6.99], [-4.28, -2.46, 8.49], [-2.26, 1.2, 8.37], [-2.18, 3.75, 10.31], [-4.4, -0.03, 10.17], [-2.12, -1.22, 12.06], [-6.57, -1.28, 12.0], [-4.35, -2.51, 13.81], [-2.17, 1.25, 13.81], [0.0, 0.0, 15.58], [-4.35, 0.0, 15.58], [-2.17, -1.25, 17.35], [-6.52, -1.25, 17.35], [-4.35, -2.51, 19.13], [-2.17, 1.25, 19.13], [0.0, 0.0, 20.9], [-4.35, 0.0, 20.9], [-2.17, -1.25, 22.67], [-6.52, -1.25, 22.67], [-4.35, -2.51, 24.45], [-2.17, 1.25, 24.45], [-8.68, 0.0, 26.25], [-4.37, -0.01, 26.22], [-2.12, -1.22, 28.04], [-6.49, -1.24, 27.96], [-6.53, 1.24, 29.85], [-2.16, 1.26, 29.76], [-4.19, 0.09, 31.2], [-4.82, -2.77, 50.53], [-4.36, 0.0, 49.98], [-7.45, -1.78, 50.01], [-4.83, -2.78, 49.03], [-2.65, 0.99, 47.53], [-6.49, -3.73, 46.75], [-3.15, -1.8, 46.74], [-2.65, 1.0, 46.02], [-4.82, -2.76, 44.36], [-4.31, 0.05, 43.6], [-7.5, -1.83, 43.6], [-4.82, -2.77, 42.85], [-2.65, 1.0, 41.19], [-6.48, -3.71, 40.43], [-3.16, -1.83, 40.43], [-2.65, 1.0, 39.68], [-7.06, 0.95, 38.05], [-4.28, 0.04, 37.43], [-7.47, -1.8, 36.94], [-4.64, -2.68, 36.59], [-2.56, 1.03, 34.6], [-0.26, -0.15, 32.79], [-5.42, 1.89, 34.35], [-3.01, 0.77, 33.22]], "largest_force_eV_per_A": 0.072}, "notes_on_the_results": {"warnings": ["PbSe's bare levels, and so the dipole, are those of its partly filled plane, and may be far from a real surface's. So may the line-up, where the crystals hardly bond.", "Spin–orbit coupling may close or invert PbSe's gap, so its edges may be out by a few tenths of an eV.", "In r²SCAN's narrower gaps the two crystals' bands overlap, so charge that passes between them may make the offsets too small.", "The joined cell has rearranged, moving an atom of Cs in CsO by 1.3 Å, and another search could end elsewhere.", "The comparison with measurements had no search of the whole zone, and took every spin–orbit shift from r²SCAN, so it doesn't test how the edges of PbSe are found here."]}, "run_times": ["structure search with the learned potential PET-MAD and D3 (52 atoms): 137 s on 16 vCPUs (AMD EPYC).", "r²SCAN+rVV10 potentials and edges of a bulk crystal in our DFT code, 2 runs (2 to 4 atoms): 4 to 12 s each on 16 vCPUs (AMD EPYC).", "HSE06 band edges of a bulk crystal in our DFT code, 2 runs (2 to 4 atoms): 6 to 8 s each on 16 vCPUs (AMD EPYC).", "r²SCAN+rVV10 relaxation of a slab in our DFT code, 3 runs (24 to 52 atoms): 36 to 108 s each on 16 vCPUs (AMD EPYC).", "r²SCAN+rVV10 single point of a slab in our DFT code, 3 runs (24 to 52 atoms): 16 to 101 s each on 16 vCPUs (AMD EPYC).", "HSE06 band edges of PbSe, at listed points and over the zone, in our DFT code (2 atoms): 9 s on 16 vCPUs (Intel Xeon).", "HSE06 band edges of PbSe over the zone, without and with spin–orbit coupling, each started from r²SCAN, in our DFT code (2 atoms): 41 s on 16 vCPUs (Intel Xeon).", "HSE06 band edges of CsO, at listed points and over the zone, in our DFT code (4 atoms): 10 s on 16 vCPUs (AMD EPYC)."]}